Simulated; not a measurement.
{"material": "amorphous Si₆₉Y₃₁ oxynitride with 29% N", "family": "silicate, aluminate and oxynitride glasses", "design": {"Al": 0, "Mg": 0, "Sr": 0, "La": 0, "Y": 31, "Sc": 0, "Ta": 0, "Ti": 0, "nitrogen": 29}, "nominal_atomic_percent": {"Si": 26.42, "Y": 11.87, "O": 43.81, "N": 17.89}, "method": "One small cell of this glass, which a learned potential quenched from the melt. r²SCAN in the DFT code relaxed the atoms without spin, in a cell whose volume the potential had set, and HSE06 was run on the result. A gap lies between a cell's highest filled and lowest empty levels at Γ, so tail and defect states count. The formation energy is from the elements' crystals and O₂ and N₂ molecules, with no correction. The quench is many orders of magnitude faster than any real melt's, and the glass has no hydrogen or pores, so a deposited film may be denser or lighter. This composition may crystallise, unmix or lose nitrogen when it is really melted.", "check_against_measurements": "None of these values has been checked against measurements.", "atoms_in_the_cell": {"N": 14, "O": 36, "Si": 21, "Y": 10}, "shows_crystalline_order": false, "formation_energy_ev_per_atom": -2.635, "r2scan_gap_ev": 3.764, "hse06_gap_ev": 4.664, "relaxation": {"converged": true, "steps": 8, "energy_change_ev": -0.181, "largest_force_left_ev_per_angstrom": 0.046}, "structure_from_the_learned_potential": {"cubic_cell_side_angstrom": 10.195, "positions_angstrom": {"N": [[9.449, 7.13, 9.928], [4.179, 1.427, 2.443], [7.009, 6.598, 8.75], [6.156, 2.878, 5.668], [2.339, 6.119, 3.947], [7.526, 2.072, 9.863], [6.998, 7.376, 5.961], [0.334, 6.853, 1.979], [2.404, 1.857, 8.066], [2.401, 2.838, 0.988], [5.554, 5.343, 6.776], [6.819, 0.121, 6.213], [7.608, 7.126, 1.437], [9.034, 2.792, 5.445]], "O": [[0.163, 1.645, 3.19], [5.918, 9.046, 4.27], [9.232, 6.32, 7.31], [4.296, 9.167, 1.449], [1.765, 7.164, 9.666], [0.28, 0.101, 8.41], [3.971, 4.148, 2.918], [2.63, 9.277, 7.966], [3.699, 1.036, 5.66], [8.694, 8.901, 4.432], [1.154, 9.324, 3.497], [9.353, 9.443, 1.502], [3.607, 3.542, 6.61], [6.515, 0.105, 1.981], [5.216, 6.179, 4.086], [5.026, 3.29, 0.609], [5.343, 3.043, 8.343], [9.822, 2.771, 0.667], [5.134, 0.879, 9.994], [0.008, 0.408, 5.552], [2.187, 10.153, 0.057], [0.736, 4.295, 2.602], [1.756, 6.023, 6.787], [8.576, 8.749, 7.591], [4.089, 6.603, 1.832], [3.47, 7.809, 5.592], [9.34, 3.269, 8.219], [7.423, 4.944, 4.719], [10.057, 5.734, 4.585], [4.919, 7.881, 8.141], [1.049, 4.842, 0.029], [8.166, 4.701, 0.099], [4.288, 5.689, 9.183], [7.342, 2.428, 3.384], [1.471, 2.568, 5.485], [0.834, 8.062, 5.657]], "Si": [[0.118, 9.174, 4.688], [6.287, 5.939, 5.343], [5.254, 3.66, 6.78], [5.041, 0.406, 1.38], [2.15, 6.93, 5.484], [1.866, 0.386, 8.697], [0.757, 5.797, 3.283], [7.239, 8.967, 5.299], [7.924, 7.264, 7.432], [3.833, 5.761, 3.183], [0.099, 1.907, 4.79], [0.666, 6.42, 0.356], [2.765, 2.117, 6.441], [3.889, 2.975, 1.801], [7.545, 3.288, 4.789], [7.92, 6.313, 10.148], [8.695, 3.287, 9.681], [5.41, 6.315, 8.21], [5.877, 2.331, 9.728], [0.953, 3.624, 1.171], [9.171, 7.858, 1.396]], "Y": [[5.821, 7.868, 2.461], [0.516, 8.018, 7.941], [8.613, 0.895, 7.409], [4.491, 9.297, 6.583], [5.636, 1.172, 4.321], [10.159, 4.628, 6.419], [3.088, 3.852, 9.092], [1.906, 0.512, 2.09], [8.434, 1.206, 1.827], [3.599, 8.084, 9.882]]}}, "structure_relaxed_by_dft": {"cubic_cell_side_angstrom": 10.195, "positions_angstrom": {"N": [[9.483, 7.199, 9.915], [4.097, 1.333, 2.408], [7.009, 6.662, 8.767], [6.205, 2.841, 5.735], [2.316, 6.029, 4.009], [7.483, 2.143, 9.927], [6.975, 7.386, 5.978], [0.364, 6.872, 1.971], [2.36, 1.925, 8.045], [2.352, 2.85, 1.0], [5.578, 5.317, 6.839], [6.883, 0.119, 6.103], [7.646, 7.192, 1.431], [9.063, 2.765, 5.449]], "O": [[0.164, 1.643, 3.173], [5.928, 8.984, 4.216], [9.208, 6.356, 7.312], [4.43, 9.067, 1.36], [1.789, 7.178, 9.635], [0.285, 0.117, 8.377], [3.937, 4.02, 3.018], [2.666, 9.353, 7.926], [3.732, 1.037, 5.691], [8.734, 8.835, 4.408], [1.172, 9.28, 3.481], [9.413, 9.508, 1.486], [3.636, 3.559, 6.569], [6.514, 0.213, 2.047], [5.218, 6.071, 4.148], [4.927, 3.278, 0.618], [5.3, 3.019, 8.373], [9.806, 2.793, 0.645], [5.142, 0.859, 10.004], [0.033, 0.388, 5.518], [2.2, 10.192, 0.013], [0.687, 4.323, 2.595], [1.724, 5.988, 6.809], [8.57, 8.787, 7.605], [4.075, 6.46, 1.915], [3.497, 7.722, 5.609], [9.265, 3.277, 8.2], [7.472, 4.931, 4.824], [9.987, 5.789, 4.554], [4.909, 7.882, 8.105], [1.031, 4.867, 0.027], [8.205, 4.77, 0.082], [4.321, 5.692, 9.229], [7.33, 2.476, 3.409], [1.509, 2.56, 5.42], [0.87, 8.054, 5.668]], "Si": [[0.146, 9.142, 4.675], [6.298, 5.914, 5.408], [5.27, 3.639, 6.807], [5.053, 0.362, 1.385], [2.154, 6.886, 5.517], [1.856, 0.432, 8.652], [0.739, 5.808, 3.297], [7.258, 8.937, 5.227], [7.916, 7.316, 7.442], [3.817, 5.643, 3.271], [0.128, 1.895, 4.777], [0.687, 6.455, 0.344], [2.783, 2.143, 6.418], [3.828, 2.908, 1.837], [7.563, 3.28, 4.826], [7.958, 6.382, 10.14], [8.664, 3.332, 9.678], [5.413, 6.327, 8.239], [5.84, 2.335, 9.766], [0.916, 3.655, 1.172], [9.209, 7.917, 1.382]], "Y": [[5.788, 7.713, 2.475], [0.483, 8.041, 7.944], [8.622, 0.958, 7.304], [4.519, 9.254, 6.503], [5.657, 1.171, 4.316], [10.099, 4.673, 6.397], [3.112, 3.86, 9.136], [1.814, 0.502, 2.063], [8.417, 1.253, 1.836], [3.558, 8.226, 9.757]]}}, "run_times": ["a learned potential's quench at 7 K/ps in LAMMPS, 4 melts to a run, 4 runs (397 to 402 atoms): 4,576 to 4,614 s each on 4 vCPUs (AMD EPYC).", "a learned potential's quench of 6 small cells in LAMMPS (81 atoms): 184 s on 4 vCPUs (AMD EPYC).", "r²SCAN relaxation, 6 runs (81 atoms): 26 to 45 s each on 16 vCPUs (AMD EPYC, Intel Xeon).", "r²SCAN single point, 6 runs (81 atoms): 5 to 21 s each on 16 vCPUs (AMD EPYC, Intel Xeon).", "HSE06 single point, 6 runs (81 atoms): 13 to 42 s each on 16 vCPUs (AMD EPYC, Intel Xeon)."]}